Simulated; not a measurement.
{"series": "Thermal ALD from Ir(MeCp)(chd) and N2H4", "what_changes": "the film or its face", "about": "These values are gathered from the members' own records, and the series may have further members that aren't given here. A pair of members is compared in the methods that have both. The methods disagree on it if two put it in opposite orders, each by more than any stated margin, and it's otherwise too close to tell if one is within that margin. Signs are counted likewise. A percentage is null where the mean size is within the margin. Agreement between methods doesn't show that they're right.", "quantities": [{"quantity": "the lowest temperature at which the film grows, limited or not, in K", "methods_and_checks": ["Our own mean-field simulations of thermal ALD on one face of the film, every 25 °C from 50 to 650 °C, with rate constants from plane-wave DFT: rev-vdW-DF2's structures and vibrations, and each functional's single points. Doses are 10 Pa of the precursor for 2 s and 100 Pa of each co-reactant for 10 s. optB88-vdW is close kin to rev-vdW-DF2, and RPBE has no dispersion, which can give a molecule a false barrier to landing. The model has only the film's own surface and buries free carbon only where a quantity says so, so it can miss the decomposition that ends a real window. It assumes that by-products never return, so that an uphill cycle can run, that a dose of Si or B limits itself, and that just one layer of a compound film can react in a cycle, and mixes freely. It also assumes that H and a co-reactant's own species don't crowd the precursor's, though in DFT's layers they do. Many windows rest on that, so a note gives rev-vdW-DF2's value with shared crowding where it differs. Each cycle has its own list of steps, whose choice can change a carbon-bearing precursor's growth hundreds of times, and decide whether there is any. A full layer can jam, since a step's products need their whole size in it, which can give a false lack of growth. Growth can be very sensitive to those sizes: making one residue 7% smaller cut one cycle's a hundredfold, and giving fragments that differ only in H their own sizes, in place of one, moved some onsets by over 200 K, in several functionals alike. Growth counts as the film's where it's near its composition, the precursor doesn't go on depositing with its residues, and no one foreign solid stays favoured, with over one atom a nm² of its foreign elements on the face, through all the doses (in unlimited growth, the precursor's) of the last cycle, or of most of the last ones where they swing. One usually is after some dose, so a real film may be impure. Growth doesn't count as self-limited where a longer dose of the precursor, or of a co-reactant with Al or Zn, was found to raise the deposit steeply, to several layers. All four functionals put every checked deposition from a halide, a carbonyl or RuO4 too far uphill, by about half of its enthalpy's mean size, so a lack of growth, or etching, may be false even where they agree. This model missed our pass mark against published processes (70% of each outcome right, and temperatures within 50 K, better than guessing their median and 75% in order). So did an earlier version, whose cases guided its changes. It ran at its own doses, on flat faces, and is fitted to no case, but wasn't built blind to any. Growth counted, self-limited or not, at any temperature that the paper tried, unless one foreign solid stayed favoured. The figures are rev-vdW-DF2's. Its new cases are too few for a pass. Of 6 processes that grew the metal, it grew it in 3, but all of those are just old cases with one more dose. In 6 that grew an oxide or a nitride, it grew no metal, but nothing else either. For 7 precursors, its temperatures of decomposition were a mean 219 K from the published ones (42% of the absolute temperature; +162 K with its sign), or 120 K (23%; +40 K) if their carbon can become graphite, against 85 K for guessing their median. Many of the published ones are only upper bounds, and one is disputed. On the old cases, which are no test of the changes, it grew the metal in 19 of the 24 that did (RPBE in 4, and rev-vdW-DF2 in 2 if every adsorbate crowds every other), and wrongly in 3 of the 11 that didn't. It was off by 78 K (16%; +58 K) in 18 lowest reported temperatures of growth, against 47 K for guessing, and by 267 K (50%; +255 K) in 8 of decomposition, or 126 K (24%; +37 K) with graphite, against 86 K. Temperatures outside 50 to 650 °C count as those ends, and without graphite 9 of the 15 precursors didn't decompose below 650 °C. Most of the processes that grew the metal burn the ligands of Ru, Rh or Ir, and none confirms the model's growth from a chloride, or of a silicide or an aluminide. The model also missed our pass mark on published processes for Co, Cu, Ni, Pt, W and four nitrides, with no silicide or aluminide among them. They were listed beforehand, but the model was then changed after runs on closely related cycles, and a few weren't calculated. In rev-vdW-DF2 it grew the metal in 13 of 15 that did (7 if every adsorbate crowds every other, and 4 in RPBE), though two of those were only a Cu precursor's own decomposition. The count stayed at 13 until more of nitrogen's steps were added, which made it 14, but that came after these results had been seen, so the gain is no test. It grew the metal in just 2 of 12 more that had been set aside as poorer tests. It grew a conducting nitride in 2 of 10 that did, and only from 450 °C. Of 28 that gave an oxide, another nitride or nothing, it wrongly grew the conductor in 11 (4 with that crowding), and nothing in 14. With O₂ or O₃ as the only co-reactant, all 12 processes of Co, Cu, Ni and W really gave oxides, but it gave the metal in 7. It was off by a mean 122 K (23% of the absolute temperature; +89 K with its sign) in 11 lowest reported temperatures of growth, most of all on the nitrides, against 79 K for guessing their median. In 11 temperatures of decomposition, many only bounds and none on Cu or Ni, it was off by 264 K (51%; +264 K), or 135 K (26%; +84 K) with graphite, against 66 K. Those figures count as 650 °C the 2 that didn't grow below that, and the 7 that didn't decompose (1 with graphite)."], "members": [{"member": "Ir(100)", "note": "With shared crowding, 773 K. The cycles already deposit from 573 K in rev-vdW-DF2 (solid C), 598 K in r²SCAN+rVV10 (solid C), 473 K in optB88-vdW (solid C) and 573 K in RPBE (solid C), and only the favouring of that solid keeps this from counting. How much of it would form wasn't calculated. At 375 °C rev-vdW-DF2 favours solid C after Ir(MeCp)(chd), by 0.95 eV an atom. The model keeps such atoms on top, for another dose to remove, so a real film may be less pure, or that solid. As the precursor lands, a ligand already lets go of much of its hold on the metal, so its binding includes that, and its first barriers aren't those of the whole molecule. Whether a search finds such a form is partly chance, and can make similar precursors' binding differ by over 2 eV. The precursor's carbon has no sink in the model's main runs, so any that stays shuts the face, and limits the growth by assumption. A lack of deposition by the precursor alone, or a window's upper end, is therefore no sign that it's stable. In the other limit, if its carbon can also become graphite with no barrier, which may be too easy, the precursor alone first goes on depositing at 325 °C in rev-vdW-DF2. Only bare C atoms and chains become graphite, so any other fragments can jam the face, and delay that by over 100 K. At 175 and 325 to 350 °C in optB88-vdW; 325 °C in RPBE the cycles don't settle, but swing, and their mean is given. Such swings need the model's uniform layer, and may not be real.", "rev-vdW-DF2": 598.0, "RPBE": 598.0}, {"member": "Ir(111)", "note": "None up to 923 K in RPBE. The cycles already deposit from 598 K in rev-vdW-DF2 (solid C) and 598 K in optB88-vdW (solid C), and only the favouring of that solid keeps this from counting. How much of it would form wasn't calculated. At 400 °C rev-vdW-DF2 favours solid C after Ir(MeCp)(chd), by 0.67 eV an atom. The model keeps such atoms on top, for another dose to remove, so a real film may be less pure, or that solid. The precursor's carbon has no sink in the model's main runs, so any that stays shuts the face, and limits the growth by assumption. A lack of deposition by the precursor alone, or a window's upper end, is therefore no sign that it's stable. In the other limit, if its carbon can also become graphite with no barrier, which may be too easy, the precursor alone first goes on depositing at 425 °C in rev-vdW-DF2. Only bare C atoms and chains become graphite, so any other fragments can jam the face, and delay that by over 100 K. Near or below the simulated amounts of NH*, DFT's layers rebuild the face or react, so their saturation is unsure, and a real face may go on reacting.", "rev-vdW-DF2": 648.0}, {"member": "Ir(211)", "note": "The cycles already deposit from 348 K in rev-vdW-DF2 (solid C), 373 K in r²SCAN+rVV10 (solid C) and 348 K in optB88-vdW (solid C), and only the favouring of that solid keeps this from counting. How much of it would form wasn't calculated. At 375 °C rev-vdW-DF2 favours solid C after Ir(MeCp)(chd), by 0.78 eV an atom. The model keeps such atoms on top, for another dose to remove, so a real film may be less pure, or that solid. At 575 °C in r²SCAN+rVV10 the deposit rises in step with the precursor's dose, though the precursor alone deposits almost nothing. That run has only the shared steps, and may crowd the precursor's own O, N or Si differently, so either result may be false. In the model all sites are alike, and each fragment and top has the best place that was found, so on this face every site can act as the step's edge, and the terraces have no paths of their own. As the precursor lands, a ligand already lets go of much of its hold on the metal, so its binding includes that, and its first barriers aren't those of the whole molecule. Whether a search finds such a form is partly chance, and can make similar precursors' binding differ by over 2 eV. The precursor's carbon has no sink in the model's main runs, so any that stays shuts the face, and limits the growth by assumption. A lack of deposition by the precursor alone, or a window's upper end, is therefore no sign that it's stable. In the other limit, if its carbon can also become graphite with no barrier, which may be too easy, the precursor alone first goes on depositing at 75 °C in rev-vdW-DF2. Only bare C atoms and chains become graphite, so any other fragments can jam the face, and delay that by over 100 K. Only thresholds tell the two apart, so it may still rise in step with the dose. At 325 °C in optB88-vdW the cycles don't settle, but swing, and their mean is given. Such swings need the model's uniform layer, and may not be real.", "RPBE": 473.0}]}, {"quantity": "the lowest temperature at which the precursor by itself goes on depositing its metal, or a carbide, nitride, oxide or phosphide of it, in K", "methods_and_checks": ["Our own mean-field simulations of thermal ALD on one face of the film, every 25 °C from 50 to 650 °C, with rate constants from plane-wave DFT: rev-vdW-DF2's structures and vibrations, and each functional's single points. Doses are 10 Pa of the precursor for 2 s and 100 Pa of each co-reactant for 10 s. optB88-vdW is close kin to rev-vdW-DF2, and RPBE has no dispersion, which can give a molecule a false barrier to landing. The model has only the film's own surface and buries free carbon only where a quantity says so, so it can miss the decomposition that ends a real window. It assumes that by-products never return, so that an uphill cycle can run, that a dose of Si or B limits itself, and that just one layer of a compound film can react in a cycle, and mixes freely. It also assumes that H and a co-reactant's own species don't crowd the precursor's, though in DFT's layers they do. Many windows rest on that, so a note gives rev-vdW-DF2's value with shared crowding where it differs. Each cycle has its own list of steps, whose choice can change a carbon-bearing precursor's growth hundreds of times, and decide whether there is any. A full layer can jam, since a step's products need their whole size in it, which can give a false lack of growth. Growth can be very sensitive to those sizes: making one residue 7% smaller cut one cycle's a hundredfold, and giving fragments that differ only in H their own sizes, in place of one, moved some onsets by over 200 K, in several functionals alike. Growth counts as the film's where it's near its composition, the precursor doesn't go on depositing with its residues, and no one foreign solid stays favoured, with over one atom a nm² of its foreign elements on the face, through all the doses (in unlimited growth, the precursor's) of the last cycle, or of most of the last ones where they swing. One usually is after some dose, so a real film may be impure. Growth doesn't count as self-limited where a longer dose of the precursor, or of a co-reactant with Al or Zn, was found to raise the deposit steeply, to several layers. All four functionals put every checked deposition from a halide, a carbonyl or RuO4 too far uphill, by about half of its enthalpy's mean size, so a lack of growth, or etching, may be false even where they agree. This model missed our pass mark against published processes (70% of each outcome right, and temperatures within 50 K, better than guessing their median and 75% in order). So did an earlier version, whose cases guided its changes. It ran at its own doses, on flat faces, and is fitted to no case, but wasn't built blind to any. Growth counted, self-limited or not, at any temperature that the paper tried, unless one foreign solid stayed favoured. The figures are rev-vdW-DF2's. Its new cases are too few for a pass. Of 6 processes that grew the metal, it grew it in 3, but all of those are just old cases with one more dose. In 6 that grew an oxide or a nitride, it grew no metal, but nothing else either. For 7 precursors, its temperatures of decomposition were a mean 219 K from the published ones (42% of the absolute temperature; +162 K with its sign), or 120 K (23%; +40 K) if their carbon can become graphite, against 85 K for guessing their median. Many of the published ones are only upper bounds, and one is disputed. On the old cases, which are no test of the changes, it grew the metal in 19 of the 24 that did (RPBE in 4, and rev-vdW-DF2 in 2 if every adsorbate crowds every other), and wrongly in 3 of the 11 that didn't. It was off by 78 K (16%; +58 K) in 18 lowest reported temperatures of growth, against 47 K for guessing, and by 267 K (50%; +255 K) in 8 of decomposition, or 126 K (24%; +37 K) with graphite, against 86 K. Temperatures outside 50 to 650 °C count as those ends, and without graphite 9 of the 15 precursors didn't decompose below 650 °C. Most of the processes that grew the metal burn the ligands of Ru, Rh or Ir, and none confirms the model's growth from a chloride, or of a silicide or an aluminide. The model also missed our pass mark on published processes for Co, Cu, Ni, Pt, W and four nitrides, with no silicide or aluminide among them. They were listed beforehand, but the model was then changed after runs on closely related cycles, and a few weren't calculated. In rev-vdW-DF2 it grew the metal in 13 of 15 that did (7 if every adsorbate crowds every other, and 4 in RPBE), though two of those were only a Cu precursor's own decomposition. The count stayed at 13 until more of nitrogen's steps were added, which made it 14, but that came after these results had been seen, so the gain is no test. It grew the metal in just 2 of 12 more that had been set aside as poorer tests. It grew a conducting nitride in 2 of 10 that did, and only from 450 °C. Of 28 that gave an oxide, another nitride or nothing, it wrongly grew the conductor in 11 (4 with that crowding), and nothing in 14. With O₂ or O₃ as the only co-reactant, all 12 processes of Co, Cu, Ni and W really gave oxides, but it gave the metal in 7. It was off by a mean 122 K (23% of the absolute temperature; +89 K with its sign) in 11 lowest reported temperatures of growth, most of all on the nitrides, against 79 K for guessing their median. In 11 temperatures of decomposition, many only bounds and none on Cu or Ni, it was off by 264 K (51%; +264 K), or 135 K (26%; +84 K) with graphite, against 66 K. Those figures count as 650 °C the 2 that didn't grow below that, and the 7 that didn't decompose (1 with graphite)."], "members": [{"member": "Ir(100)", "note": "No temperature can be given in rev-vdW-DF2, r²SCAN+rVV10 and RPBE. With shared crowding, 898 K. As the precursor lands, a ligand already lets go of much of its hold on the metal, so its binding includes that, and its first barriers aren't those of the whole molecule. Whether a search finds such a form is partly chance, and can make similar precursors' binding differ by over 2 eV. The precursor's carbon has no sink in the model's main runs, so any that stays shuts the face, and limits the growth by assumption. A lack of deposition by the precursor alone, or a window's upper end, is therefore no sign that it's stable. In the other limit, if its carbon can also become graphite with no barrier, which may be too easy, the precursor alone first goes on depositing at 325 °C in rev-vdW-DF2. Only bare C atoms and chains become graphite, so any other fragments can jam the face, and delay that by over 100 K.", "optB88-vdW": 798.0}, {"member": "Ir(111)", "note": "No temperature can be given in rev-vdW-DF2, r²SCAN+rVV10, optB88-vdW and RPBE. The precursor's carbon has no sink in the model's main runs, so any that stays shuts the face, and limits the growth by assumption. A lack of deposition by the precursor alone, or a window's upper end, is therefore no sign that it's stable. In the other limit, if its carbon can also become graphite with no barrier, which may be too easy, the precursor alone first goes on depositing at 425 °C in rev-vdW-DF2. Only bare C atoms and chains become graphite, so any other fragments can jam the face, and delay that by over 100 K."}, {"member": "Ir(211)", "note": "No temperature can be given in RPBE. At 575 °C in r²SCAN+rVV10 the deposit rises in step with the precursor's dose, though the precursor alone deposits almost nothing. That run has only the shared steps, and may crowd the precursor's own O, N or Si differently, so either result may be false. In the model all sites are alike, and each fragment and top has the best place that was found, so on this face every site can act as the step's edge, and the terraces have no paths of their own. As the precursor lands, a ligand already lets go of much of its hold on the metal, so its binding includes that, and its first barriers aren't those of the whole molecule. Whether a search finds such a form is partly chance, and can make similar precursors' binding differ by over 2 eV. The precursor's carbon has no sink in the model's main runs, so any that stays shuts the face, and limits the growth by assumption. A lack of deposition by the precursor alone, or a window's upper end, is therefore no sign that it's stable. In the other limit, if its carbon can also become graphite with no barrier, which may be too easy, the precursor alone first goes on depositing at 75 °C in rev-vdW-DF2. Only bare C atoms and chains become graphite, so any other fragments can jam the face, and delay that by over 100 K.", "rev-vdW-DF2": 348.0, "r²SCAN+rVV10": 373.0, "optB88-vdW": 348.0}]}, {"quantity": "the lowest temperature at which one dose of the precursor by itself leaves a C atom a nm² in broken ligands, in K", "methods_and_checks": ["Our own mean-field simulations of thermal ALD on one face of the film, every 25 °C from 50 to 650 °C, with rate constants from plane-wave DFT: rev-vdW-DF2's structures and vibrations, and each functional's single points. Doses are 10 Pa of the precursor for 2 s and 100 Pa of each co-reactant for 10 s. optB88-vdW is close kin to rev-vdW-DF2, and RPBE has no dispersion, which can give a molecule a false barrier to landing. The model has only the film's own surface and buries free carbon only where a quantity says so, so it can miss the decomposition that ends a real window. It assumes that by-products never return, so that an uphill cycle can run, that a dose of Si or B limits itself, and that just one layer of a compound film can react in a cycle, and mixes freely. It also assumes that H and a co-reactant's own species don't crowd the precursor's, though in DFT's layers they do. Many windows rest on that, so a note gives rev-vdW-DF2's value with shared crowding where it differs. Each cycle has its own list of steps, whose choice can change a carbon-bearing precursor's growth hundreds of times, and decide whether there is any. A full layer can jam, since a step's products need their whole size in it, which can give a false lack of growth. Growth can be very sensitive to those sizes: making one residue 7% smaller cut one cycle's a hundredfold, and giving fragments that differ only in H their own sizes, in place of one, moved some onsets by over 200 K, in several functionals alike. Growth counts as the film's where it's near its composition, the precursor doesn't go on depositing with its residues, and no one foreign solid stays favoured, with over one atom a nm² of its foreign elements on the face, through all the doses (in unlimited growth, the precursor's) of the last cycle, or of most of the last ones where they swing. One usually is after some dose, so a real film may be impure. Growth doesn't count as self-limited where a longer dose of the precursor, or of a co-reactant with Al or Zn, was found to raise the deposit steeply, to several layers. All four functionals put every checked deposition from a halide, a carbonyl or RuO4 too far uphill, by about half of its enthalpy's mean size, so a lack of growth, or etching, may be false even where they agree. This model missed our pass mark against published processes (70% of each outcome right, and temperatures within 50 K, better than guessing their median and 75% in order). So did an earlier version, whose cases guided its changes. It ran at its own doses, on flat faces, and is fitted to no case, but wasn't built blind to any. Growth counted, self-limited or not, at any temperature that the paper tried, unless one foreign solid stayed favoured. The figures are rev-vdW-DF2's. Its new cases are too few for a pass. Of 6 processes that grew the metal, it grew it in 3, but all of those are just old cases with one more dose. In 6 that grew an oxide or a nitride, it grew no metal, but nothing else either. For 7 precursors, its temperatures of decomposition were a mean 219 K from the published ones (42% of the absolute temperature; +162 K with its sign), or 120 K (23%; +40 K) if their carbon can become graphite, against 85 K for guessing their median. Many of the published ones are only upper bounds, and one is disputed. On the old cases, which are no test of the changes, it grew the metal in 19 of the 24 that did (RPBE in 4, and rev-vdW-DF2 in 2 if every adsorbate crowds every other), and wrongly in 3 of the 11 that didn't. It was off by 78 K (16%; +58 K) in 18 lowest reported temperatures of growth, against 47 K for guessing, and by 267 K (50%; +255 K) in 8 of decomposition, or 126 K (24%; +37 K) with graphite, against 86 K. Temperatures outside 50 to 650 °C count as those ends, and without graphite 9 of the 15 precursors didn't decompose below 650 °C. Most of the processes that grew the metal burn the ligands of Ru, Rh or Ir, and none confirms the model's growth from a chloride, or of a silicide or an aluminide. The model also missed our pass mark on published processes for Co, Cu, Ni, Pt, W and four nitrides, with no silicide or aluminide among them. They were listed beforehand, but the model was then changed after runs on closely related cycles, and a few weren't calculated. In rev-vdW-DF2 it grew the metal in 13 of 15 that did (7 if every adsorbate crowds every other, and 4 in RPBE), though two of those were only a Cu precursor's own decomposition. The count stayed at 13 until more of nitrogen's steps were added, which made it 14, but that came after these results had been seen, so the gain is no test. It grew the metal in just 2 of 12 more that had been set aside as poorer tests. It grew a conducting nitride in 2 of 10 that did, and only from 450 °C. Of 28 that gave an oxide, another nitride or nothing, it wrongly grew the conductor in 11 (4 with that crowding), and nothing in 14. With O₂ or O₃ as the only co-reactant, all 12 processes of Co, Cu, Ni and W really gave oxides, but it gave the metal in 7. It was off by a mean 122 K (23% of the absolute temperature; +89 K with its sign) in 11 lowest reported temperatures of growth, most of all on the nitrides, against 79 K for guessing their median. In 11 temperatures of decomposition, many only bounds and none on Cu or Ni, it was off by 264 K (51%; +264 K), or 135 K (26%; +84 K) with graphite, against 66 K. Those figures count as 650 °C the 2 that didn't grow below that, and the 7 that didn't decompose (1 with graphite)."], "members": [{"member": "Ir(100)", "note": "Perhaps lower in rev-vdW-DF2, r²SCAN+rVV10, optB88-vdW and RPBE. As the precursor lands, a ligand already lets go of much of its hold on the metal, so its binding includes that, and its first barriers aren't those of the whole molecule. Whether a search finds such a form is partly chance, and can make similar precursors' binding differ by over 2 eV. The precursor's carbon has no sink in the model's main runs, so any that stays shuts the face, and limits the growth by assumption. A lack of deposition by the precursor alone, or a window's upper end, is therefore no sign that it's stable. In the other limit, if its carbon can also become graphite with no barrier, which may be too easy, the precursor alone first goes on depositing at 325 °C in rev-vdW-DF2. Only bare C atoms and chains become graphite, so any other fragments can jam the face, and delay that by over 100 K.", "rev-vdW-DF2": 323.0, "r²SCAN+rVV10": 323.0, "optB88-vdW": 323.0, "RPBE": 323.0}, {"member": "Ir(111)", "note": "None up to 923 K in RPBE. Perhaps lower in rev-vdW-DF2, r²SCAN+rVV10 and optB88-vdW. The precursor's carbon has no sink in the model's main runs, so any that stays shuts the face, and limits the growth by assumption. A lack of deposition by the precursor alone, or a window's upper end, is therefore no sign that it's stable. In the other limit, if its carbon can also become graphite with no barrier, which may be too easy, the precursor alone first goes on depositing at 425 °C in rev-vdW-DF2. Only bare C atoms and chains become graphite, so any other fragments can jam the face, and delay that by over 100 K.", "rev-vdW-DF2": 323.0, "r²SCAN+rVV10": 323.0, "optB88-vdW": 323.0}, {"member": "Ir(211)", "note": "Perhaps lower in rev-vdW-DF2, r²SCAN+rVV10, optB88-vdW and RPBE. At 575 °C in r²SCAN+rVV10 the deposit rises in step with the precursor's dose, though the precursor alone deposits almost nothing. That run has only the shared steps, and may crowd the precursor's own O, N or Si differently, so either result may be false. In the model all sites are alike, and each fragment and top has the best place that was found, so on this face every site can act as the step's edge, and the terraces have no paths of their own. As the precursor lands, a ligand already lets go of much of its hold on the metal, so its binding includes that, and its first barriers aren't those of the whole molecule. Whether a search finds such a form is partly chance, and can make similar precursors' binding differ by over 2 eV. The precursor's carbon has no sink in the model's main runs, so any that stays shuts the face, and limits the growth by assumption. A lack of deposition by the precursor alone, or a window's upper end, is therefore no sign that it's stable. In the other limit, if its carbon can also become graphite with no barrier, which may be too easy, the precursor alone first goes on depositing at 75 °C in rev-vdW-DF2. Only bare C atoms and chains become graphite, so any other fragments can jam the face, and delay that by over 100 K.", "rev-vdW-DF2": 323.0, "r²SCAN+rVV10": 323.0, "optB88-vdW": 323.0, "RPBE": 323.0}], "agreement": {"all methods but RPBE": {"on_each_member's_sign": {"agree": 3, "disagree": 0}, "on_each_pair's_order": {"agree": 0, "disagree": 0, "too_close_to_tell": 3}}, "all methods": {"on_each_member's_sign": {"agree": 3, "disagree": 0}, "on_each_pair's_order": {"agree": 0, "disagree": 0, "too_close_to_tell": 3}}, "r²SCAN+rVV10 against rev-vdW-DF2": {"on_each_member's_sign": {"agree": 3, "disagree": 0}, "on_each_pair's_order": {"agree": 0, "disagree": 0, "too_close_to_tell": 3}, "mean_difference": 0.0, "mean_absolute_difference_as_percent_of_the_mean_size": 0.0, "mean_absolute_difference_in_changes_between_members_as_percent_of_their_mean_size": null}, "optB88-vdW against rev-vdW-DF2": {"on_each_member's_sign": {"agree": 3, "disagree": 0}, "on_each_pair's_order": {"agree": 0, "disagree": 0, "too_close_to_tell": 3}, "mean_difference": 0.0, "mean_absolute_difference_as_percent_of_the_mean_size": 0.0, "mean_absolute_difference_in_changes_between_members_as_percent_of_their_mean_size": null}, "RPBE against rev-vdW-DF2": {"on_each_member's_sign": {"agree": 2, "disagree": 0}, "on_each_pair's_order": {"agree": 0, "disagree": 0, "too_close_to_tell": 1}, "mean_difference": 0.0, "mean_absolute_difference_as_percent_of_the_mean_size": 0.0, "mean_absolute_difference_in_changes_between_members_as_percent_of_their_mean_size": null}}}, {"quantity": "the lowest temperature at which the precursor by itself goes on depositing if its carbon can also become graphite with no barrier, in K", "methods_and_checks": ["Our own mean-field simulations of thermal ALD on one face of the film, every 25 °C from 50 to 650 °C, with rate constants from plane-wave DFT: rev-vdW-DF2's structures and vibrations, and each functional's single points. Doses are 10 Pa of the precursor for 2 s and 100 Pa of each co-reactant for 10 s. optB88-vdW is close kin to rev-vdW-DF2, and RPBE has no dispersion, which can give a molecule a false barrier to landing. The model has only the film's own surface and buries free carbon only where a quantity says so, so it can miss the decomposition that ends a real window. It assumes that by-products never return, so that an uphill cycle can run, that a dose of Si or B limits itself, and that just one layer of a compound film can react in a cycle, and mixes freely. It also assumes that H and a co-reactant's own species don't crowd the precursor's, though in DFT's layers they do. Many windows rest on that, so a note gives rev-vdW-DF2's value with shared crowding where it differs. Each cycle has its own list of steps, whose choice can change a carbon-bearing precursor's growth hundreds of times, and decide whether there is any. A full layer can jam, since a step's products need their whole size in it, which can give a false lack of growth. Growth can be very sensitive to those sizes: making one residue 7% smaller cut one cycle's a hundredfold, and giving fragments that differ only in H their own sizes, in place of one, moved some onsets by over 200 K, in several functionals alike. Growth counts as the film's where it's near its composition, the precursor doesn't go on depositing with its residues, and no one foreign solid stays favoured, with over one atom a nm² of its foreign elements on the face, through all the doses (in unlimited growth, the precursor's) of the last cycle, or of most of the last ones where they swing. One usually is after some dose, so a real film may be impure. Growth doesn't count as self-limited where a longer dose of the precursor, or of a co-reactant with Al or Zn, was found to raise the deposit steeply, to several layers. All four functionals put every checked deposition from a halide, a carbonyl or RuO4 too far uphill, by about half of its enthalpy's mean size, so a lack of growth, or etching, may be false even where they agree. This model missed our pass mark against published processes (70% of each outcome right, and temperatures within 50 K, better than guessing their median and 75% in order). So did an earlier version, whose cases guided its changes. It ran at its own doses, on flat faces, and is fitted to no case, but wasn't built blind to any. Growth counted, self-limited or not, at any temperature that the paper tried, unless one foreign solid stayed favoured. The figures are rev-vdW-DF2's. Its new cases are too few for a pass. Of 6 processes that grew the metal, it grew it in 3, but all of those are just old cases with one more dose. In 6 that grew an oxide or a nitride, it grew no metal, but nothing else either. For 7 precursors, its temperatures of decomposition were a mean 219 K from the published ones (42% of the absolute temperature; +162 K with its sign), or 120 K (23%; +40 K) if their carbon can become graphite, against 85 K for guessing their median. Many of the published ones are only upper bounds, and one is disputed. On the old cases, which are no test of the changes, it grew the metal in 19 of the 24 that did (RPBE in 4, and rev-vdW-DF2 in 2 if every adsorbate crowds every other), and wrongly in 3 of the 11 that didn't. It was off by 78 K (16%; +58 K) in 18 lowest reported temperatures of growth, against 47 K for guessing, and by 267 K (50%; +255 K) in 8 of decomposition, or 126 K (24%; +37 K) with graphite, against 86 K. Temperatures outside 50 to 650 °C count as those ends, and without graphite 9 of the 15 precursors didn't decompose below 650 °C. Most of the processes that grew the metal burn the ligands of Ru, Rh or Ir, and none confirms the model's growth from a chloride, or of a silicide or an aluminide. The model also missed our pass mark on published processes for Co, Cu, Ni, Pt, W and four nitrides, with no silicide or aluminide among them. They were listed beforehand, but the model was then changed after runs on closely related cycles, and a few weren't calculated. In rev-vdW-DF2 it grew the metal in 13 of 15 that did (7 if every adsorbate crowds every other, and 4 in RPBE), though two of those were only a Cu precursor's own decomposition. The count stayed at 13 until more of nitrogen's steps were added, which made it 14, but that came after these results had been seen, so the gain is no test. It grew the metal in just 2 of 12 more that had been set aside as poorer tests. It grew a conducting nitride in 2 of 10 that did, and only from 450 °C. Of 28 that gave an oxide, another nitride or nothing, it wrongly grew the conductor in 11 (4 with that crowding), and nothing in 14. With O₂ or O₃ as the only co-reactant, all 12 processes of Co, Cu, Ni and W really gave oxides, but it gave the metal in 7. It was off by a mean 122 K (23% of the absolute temperature; +89 K with its sign) in 11 lowest reported temperatures of growth, most of all on the nitrides, against 79 K for guessing their median. In 11 temperatures of decomposition, many only bounds and none on Cu or Ni, it was off by 264 K (51%; +264 K), or 135 K (26%; +84 K) with graphite, against 66 K. Those figures count as 650 °C the 2 that didn't grow below that, and the 7 that didn't decompose (1 with graphite)."], "members": [{"member": "Ir(100)", "note": "With shared crowding, 573 K. As the precursor lands, a ligand already lets go of much of its hold on the metal, so its binding includes that, and its first barriers aren't those of the whole molecule. Whether a search finds such a form is partly chance, and can make similar precursors' binding differ by over 2 eV. The precursor's carbon has no sink in the model's main runs, so any that stays shuts the face, and limits the growth by assumption. A lack of deposition by the precursor alone, or a window's upper end, is therefore no sign that it's stable. In the other limit, if its carbon can also become graphite with no barrier, which may be too easy, the precursor alone first goes on depositing at 325 °C in rev-vdW-DF2. Only bare C atoms and chains become graphite, so any other fragments can jam the face, and delay that by over 100 K.", "rev-vdW-DF2": 598.0, "r²SCAN+rVV10": 598.0, "optB88-vdW": 573.0, "RPBE": 548.0}, {"member": "Ir(111)", "note": "No temperature can be given in RPBE. The precursor's carbon has no sink in the model's main runs, so any that stays shuts the face, and limits the growth by assumption. A lack of deposition by the precursor alone, or a window's upper end, is therefore no sign that it's stable. In the other limit, if its carbon can also become graphite with no barrier, which may be too easy, the precursor alone first goes on depositing at 425 °C in rev-vdW-DF2. Only bare C atoms and chains become graphite, so any other fragments can jam the face, and delay that by over 100 K.", "rev-vdW-DF2": 698.0, "r²SCAN+rVV10": 748.0}, {"member": "Ir(211)", "note": "At 575 °C in r²SCAN+rVV10 the deposit rises in step with the precursor's dose, though the precursor alone deposits almost nothing. That run has only the shared steps, and may crowd the precursor's own O, N or Si differently, so either result may be false. In the model all sites are alike, and each fragment and top has the best place that was found, so on this face every site can act as the step's edge, and the terraces have no paths of their own. As the precursor lands, a ligand already lets go of much of its hold on the metal, so its binding includes that, and its first barriers aren't those of the whole molecule. Whether a search finds such a form is partly chance, and can make similar precursors' binding differ by over 2 eV. The precursor's carbon has no sink in the model's main runs, so any that stays shuts the face, and limits the growth by assumption. A lack of deposition by the precursor alone, or a window's upper end, is therefore no sign that it's stable. In the other limit, if its carbon can also become graphite with no barrier, which may be too easy, the precursor alone first goes on depositing at 75 °C in rev-vdW-DF2. Only bare C atoms and chains become graphite, so any other fragments can jam the face, and delay that by over 100 K.", "rev-vdW-DF2": 348.0, "r²SCAN+rVV10": 373.0, "optB88-vdW": 348.0, "RPBE": 498.0}]}, {"quantity": "the width of the film's window of self-limited growth up to 400 °C, in K (25 for each temperature in it)", "methods_and_checks": ["Our own mean-field simulations of thermal ALD on one face of the film, every 25 °C from 50 to 650 °C, with rate constants from plane-wave DFT: rev-vdW-DF2's structures and vibrations, and each functional's single points. Doses are 10 Pa of the precursor for 2 s and 100 Pa of each co-reactant for 10 s. optB88-vdW is close kin to rev-vdW-DF2, and RPBE has no dispersion, which can give a molecule a false barrier to landing. The model has only the film's own surface and buries free carbon only where a quantity says so, so it can miss the decomposition that ends a real window. It assumes that by-products never return, so that an uphill cycle can run, that a dose of Si or B limits itself, and that just one layer of a compound film can react in a cycle, and mixes freely. It also assumes that H and a co-reactant's own species don't crowd the precursor's, though in DFT's layers they do. Many windows rest on that, so a note gives rev-vdW-DF2's value with shared crowding where it differs. Each cycle has its own list of steps, whose choice can change a carbon-bearing precursor's growth hundreds of times, and decide whether there is any. A full layer can jam, since a step's products need their whole size in it, which can give a false lack of growth. Growth can be very sensitive to those sizes: making one residue 7% smaller cut one cycle's a hundredfold, and giving fragments that differ only in H their own sizes, in place of one, moved some onsets by over 200 K, in several functionals alike. Growth counts as the film's where it's near its composition, the precursor doesn't go on depositing with its residues, and no one foreign solid stays favoured, with over one atom a nm² of its foreign elements on the face, through all the doses (in unlimited growth, the precursor's) of the last cycle, or of most of the last ones where they swing. One usually is after some dose, so a real film may be impure. Growth doesn't count as self-limited where a longer dose of the precursor, or of a co-reactant with Al or Zn, was found to raise the deposit steeply, to several layers. All four functionals put every checked deposition from a halide, a carbonyl or RuO4 too far uphill, by about half of its enthalpy's mean size, so a lack of growth, or etching, may be false even where they agree. This model missed our pass mark against published processes (70% of each outcome right, and temperatures within 50 K, better than guessing their median and 75% in order). So did an earlier version, whose cases guided its changes. It ran at its own doses, on flat faces, and is fitted to no case, but wasn't built blind to any. Growth counted, self-limited or not, at any temperature that the paper tried, unless one foreign solid stayed favoured. The figures are rev-vdW-DF2's. Its new cases are too few for a pass. Of 6 processes that grew the metal, it grew it in 3, but all of those are just old cases with one more dose. In 6 that grew an oxide or a nitride, it grew no metal, but nothing else either. For 7 precursors, its temperatures of decomposition were a mean 219 K from the published ones (42% of the absolute temperature; +162 K with its sign), or 120 K (23%; +40 K) if their carbon can become graphite, against 85 K for guessing their median. Many of the published ones are only upper bounds, and one is disputed. On the old cases, which are no test of the changes, it grew the metal in 19 of the 24 that did (RPBE in 4, and rev-vdW-DF2 in 2 if every adsorbate crowds every other), and wrongly in 3 of the 11 that didn't. It was off by 78 K (16%; +58 K) in 18 lowest reported temperatures of growth, against 47 K for guessing, and by 267 K (50%; +255 K) in 8 of decomposition, or 126 K (24%; +37 K) with graphite, against 86 K. Temperatures outside 50 to 650 °C count as those ends, and without graphite 9 of the 15 precursors didn't decompose below 650 °C. Most of the processes that grew the metal burn the ligands of Ru, Rh or Ir, and none confirms the model's growth from a chloride, or of a silicide or an aluminide. The model also missed our pass mark on published processes for Co, Cu, Ni, Pt, W and four nitrides, with no silicide or aluminide among them. They were listed beforehand, but the model was then changed after runs on closely related cycles, and a few weren't calculated. In rev-vdW-DF2 it grew the metal in 13 of 15 that did (7 if every adsorbate crowds every other, and 4 in RPBE), though two of those were only a Cu precursor's own decomposition. The count stayed at 13 until more of nitrogen's steps were added, which made it 14, but that came after these results had been seen, so the gain is no test. It grew the metal in just 2 of 12 more that had been set aside as poorer tests. It grew a conducting nitride in 2 of 10 that did, and only from 450 °C. Of 28 that gave an oxide, another nitride or nothing, it wrongly grew the conductor in 11 (4 with that crowding), and nothing in 14. With O₂ or O₃ as the only co-reactant, all 12 processes of Co, Cu, Ni and W really gave oxides, but it gave the metal in 7. It was off by a mean 122 K (23% of the absolute temperature; +89 K with its sign) in 11 lowest reported temperatures of growth, most of all on the nitrides, against 79 K for guessing their median. In 11 temperatures of decomposition, many only bounds and none on Cu or Ni, it was off by 264 K (51%; +264 K), or 135 K (26%; +84 K) with graphite, against 66 K. Those figures count as 650 °C the 2 that didn't grow below that, and the 7 that didn't decompose (1 with graphite)."], "members": [{"member": "Ir(100)", "note": "With shared crowding, 0 K. The precursor's own deposition leaves 0 K of rev-vdW-DF2's window if its carbon can also become graphite with no barrier. At 375 °C rev-vdW-DF2 favours solid C after Ir(MeCp)(chd), by 0.95 eV an atom. The model keeps such atoms on top, for another dose to remove, so a real film may be less pure, or that solid. As the precursor lands, a ligand already lets go of much of its hold on the metal, so its binding includes that, and its first barriers aren't those of the whole molecule. Whether a search finds such a form is partly chance, and can make similar precursors' binding differ by over 2 eV. The precursor's carbon has no sink in the model's main runs, so any that stays shuts the face, and limits the growth by assumption. A lack of deposition by the precursor alone, or a window's upper end, is therefore no sign that it's stable. In the other limit, if its carbon can also become graphite with no barrier, which may be too easy, the precursor alone first goes on depositing at 325 °C in rev-vdW-DF2. Only bare C atoms and chains become graphite, so any other fragments can jam the face, and delay that by over 100 K. At 175 and 325 to 350 °C in optB88-vdW; 325 °C in RPBE the cycles don't settle, but swing, and their mean is given. Such swings need the model's uniform layer, and may not be real.", "rev-vdW-DF2": 100.0, "RPBE": 100.0}, {"member": "Ir(111)", "note": "With shared crowding, 0 K. At 400 °C rev-vdW-DF2 favours solid C after Ir(MeCp)(chd), by 0.67 eV an atom. The model keeps such atoms on top, for another dose to remove, so a real film may be less pure, or that solid. The precursor's carbon has no sink in the model's main runs, so any that stays shuts the face, and limits the growth by assumption. A lack of deposition by the precursor alone, or a window's upper end, is therefore no sign that it's stable. In the other limit, if its carbon can also become graphite with no barrier, which may be too easy, the precursor alone first goes on depositing at 425 °C in rev-vdW-DF2. Only bare C atoms and chains become graphite, so any other fragments can jam the face, and delay that by over 100 K. Near or below the simulated amounts of NH*, DFT's layers rebuild the face or react, so their saturation is unsure, and a real face may go on reacting.", "rev-vdW-DF2": 50.0, "RPBE": 0.0}, {"member": "Ir(211)", "note": "With shared crowding, 0 K. The precursor's own deposition leaves 0 K of rev-vdW-DF2's window if its carbon can also become graphite with no barrier. At 375 °C rev-vdW-DF2 favours solid C after Ir(MeCp)(chd), by 0.78 eV an atom. The model keeps such atoms on top, for another dose to remove, so a real film may be less pure, or that solid. At 575 °C in r²SCAN+rVV10 the deposit rises in step with the precursor's dose, though the precursor alone deposits almost nothing. That run has only the shared steps, and may crowd the precursor's own O, N or Si differently, so either result may be false. In the model all sites are alike, and each fragment and top has the best place that was found, so on this face every site can act as the step's edge, and the terraces have no paths of their own. As the precursor lands, a ligand already lets go of much of its hold on the metal, so its binding includes that, and its first barriers aren't those of the whole molecule. Whether a search finds such a form is partly chance, and can make similar precursors' binding differ by over 2 eV. The precursor's carbon has no sink in the model's main runs, so any that stays shuts the face, and limits the growth by assumption. A lack of deposition by the precursor alone, or a window's upper end, is therefore no sign that it's stable. In the other limit, if its carbon can also become graphite with no barrier, which may be too easy, the precursor alone first goes on depositing at 75 °C in rev-vdW-DF2. Only bare C atoms and chains become graphite, so any other fragments can jam the face, and delay that by over 100 K. Only thresholds tell the two apart, so it may still rise in step with the dose. At 325 °C in optB88-vdW the cycles don't settle, but swing, and their mean is given. Such swings need the model's uniform layer, and may not be real.", "optB88-vdW": 0.0}]}]}